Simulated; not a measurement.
{"property": "nucleation of a metal on a surface: a small cluster, flat against heaped", "metal": "Co", "atoms": 4, "substrate": "monolayer MoTe₂", "series": ["Co clusters on monolayer MoTe₂, by the number of atoms", "Clusters of 4 atoms on monolayer MoTe₂, by the metal", "Clusters of 4 Co atoms, by the substrate"], "slab": "It's one free-standing layer. Its cell has 48 atoms.", "method": "Plane-wave PAW DFT in our DFT code, with a dipole correction, a 2×2 k-mesh and 0.03 eV of Gaussian smearing, from which the energies are extrapolated to none. r²SCAN+rVV10 (cutoff 510 eV) chose the structures. PBEsol (420 eV) and rev-vdW-DF2 (420 eV) relaxed those again wherever they give a value, with no wider search. Each of these has its own lattice constant. HSE06+D3(BJ) (420 eV) gives single points on r²SCAN+rVV10's structures. r²SCAN+rVV10 in VASP (600 eV) gives single points on r²SCAN+rVV10's structures, for which two starts of the spins were tried. In our DFT code each final energy had a search for lower electronic states with collinear spins, which doesn't try every magnetic order. There is no spin–orbit, zero-point or thermal term, and no vibrations were calculated. The free atom is in each method's lowest state, which needn't be the real atom's.", "search": "The learned potentials PET-MAD-S v1.6.0 and PET-OMat-S v1.0.0 (with D3) and a third one relaxed 562 random, grown and altered starts, some of them as deep as the lone adatom, and any that split or came within 4.3 Å of its periodic image was dropped. r²SCAN+rVV10 at 450 eV on a 1×1 k-mesh shifted off Γ began to relax 26 of their low structures, and went on with 8, of which 4 had the full settings. A potential also chose some of the relaxations' steps, but every structure here ends on DFT's own forces (at most 0.06 eV/Å, or 0.08 in the other relaxed methods).", "definitions": "A cluster is heaped if an atom sits on top of others, or stands over 1.2 Å above one and clearly further from the slab, so an upright one counts. Any other is called flat, and can be tilted, puckered or even three-dimensional. Either may be a saddle. One under which a bond of the slab has parted counts apart, as reacted. Reactions, alloying and defects weren't searched for. But for their difference, the energies are of the lower of flat and heaped, and a positive binding is a gain.", "known_errors": "This method missed our own marks against measurements. In r²SCAN+rVV10, dimers' binding on metals had a median error of 47% (0.09 eV; always guessing the measured median gives 34%), too strong in 6 of 14, with the right sign in 10 of 11 changes over 0.1 eV. Lone atoms' binding, nearly all on metals, had a median error of 26% (0.53 eV; always guessing the measured median gives 15%), too strong in 21 of 26, with the right sign in 48 of 62 changes over 0.1 eV. Whether the flat cluster of six is the lower gave the observed wetting in 50 of 59 pairs, and wrongly said 'wets' in 9 and 'does not wet' in 0, while guessing that metals alone are wetted gets 50. No nitride, silica or passivated face was among these. A search of twice the effort from another seed, on 25 random pairs of this sort, ended over 0.1 eV lower for 8 of 129 structures and as much higher for 1 (by at most 1.2 eV, or 11% of that one's binding against free atoms). It found 6 forms that the first hadn't, and missed 3. With a denser mesh (and a metal one layer thicker) or a wider sheet, the binding per atom of 12 clusters of four against free atoms moved by at most 0.09 eV (2%). Heaped less flat moved by at most 0.11 eV (10% of its mean size), but for one case whose new search missed the lowest heap, by 2.0 eV.", "doubts": ["Some of these results are doubtful; see the notes after them."], "note": "Its flat form's atoms differ in height by 1.6 Å, so that form isn't a level layer. Its heaped form reaches 2.1 Å deeper than the flat one, into the surface or a hollow of it, and so isn't a mound on top.", "changes_of_form": ["In r²SCAN+rVV10 in VASP the flat cluster gave no value.", "In r²SCAN+rVV10 in VASP the heaped cluster gave no value."], "structures_in_r²SCAN+rVV10": {"surface_cell_ang": [[14.16, 0.0], [7.08, 12.26]], "flat": {"shape": "planar", "raised_atoms": 0, "distances_between_neighbours_ang": [2.28, 2.35, 2.35, 2.35, 2.35], "each_atom's_nearest_in_the_slab_ang": ["Te 2.75, Te 2.82", "Te 2.42, Te 2.47, Te 2.47", "Te 2.78", "Te 2.75, Te 2.82"], "heights_over_the_clean_slab's_highest_atom_but_H_ang": [2.05, 1.18, 2.73, 2.05], "largest_move_of_a_slab_atom_but_H_ang": 0.19, "bader_charge_e": 0.4, "atoms'_Hirshfeld_moments_muB": [2.2, 1.3, 2.2, 2.2], "moment_of_the_cell_muB": 8.0, "highest_filled_and_lowest_empty_level_on_the_mesh_from_the_vacuum_eV": [-4.17, -3.79], "binding_within_the_cluster_lifted_off_and_frozen_eV": 7.2, "binding_of_that_frozen_cluster_to_the_slab_eV": 2.97, "distance_to_its_periodic_image_ang": 10.1, "atoms_from_its_middle_ang": ["Co 2.05 0.04 0.05", "Co 0.00 0.80 -0.82", "Co 0.00 -0.88 0.73", "Co -2.05 0.04 0.05"], "nearest_slab_atoms_ang": ["Te 0.00 -1.30 -2.02", "Te 1.84 2.01 -1.95", "Te -1.84 2.01 -1.96", "Te -3.52 -1.12 -1.97", "Te 3.52 -1.12 -1.97", "Mo 0.00 0.91 -3.72"]}, "heaped": {"shape": "planar", "raised_atoms": 2, "distances_between_neighbours_ang": [2.28, 2.28, 2.29, 2.55, 2.68], "each_atom's_nearest_in_the_slab_ang": ["Mo 2.32, Mo 2.43, Mo 2.48, Te 2.50, Te 2.53, Te 2.53", "Te 2.44, Te 2.44, Te 2.47, Mo 2.66", "Te 2.60, Te 2.82, Te 2.96", "Te 3.66"], "heights_over_the_clean_slab's_highest_atom_but_H_ang": [-0.89, 0.91, 1.77, 3.17], "largest_move_of_a_slab_atom_but_H_ang": 0.43, "bader_charge_e": 0.05, "atoms'_Hirshfeld_moments_muB": [0.8, 1.2, 2.0, 2.3], "moment_of_the_cell_muB": 6.0, "highest_filled_and_lowest_empty_level_on_the_mesh_from_the_vacuum_eV": [-4.31, -3.67], "binding_within_the_cluster_lifted_off_and_frozen_eV": 6.87, "binding_of_that_frozen_cluster_to_the_slab_eV": 4.44, "distance_to_its_periodic_image_ang": 12.4, "atoms_from_its_middle_ang": ["Co 0.02 0.75 -2.13", "Co 0.05 -1.05 -0.33", "Co -0.04 1.06 0.53", "Co -0.03 -0.75 1.93"], "nearest_slab_atoms_ang": ["Mo 0.08 -1.42 -2.96", "Mo -1.91 1.99 -2.94", "Te 2.16 -0.09 -1.08", "Te -2.09 -0.10 -1.02", "Te 0.05 -3.39 -1.11", "Mo 2.01 2.00 -2.95", "Te 0.07 3.05 -1.14", "Te -1.67 -0.16 -4.66", "Te 1.78 -0.15 -4.69", "Te 0.05 2.87 -4.67"]}, "reacted": {"shape": "three-dimensional", "distances_between_neighbours_ang": [2.3, 2.44, 2.44, 2.52], "each_atom's_nearest_in_the_slab_ang": ["Mo 2.38, Mo 2.39, Te 2.55, Te 2.57, Te 2.60", "Te 2.47, Mo 2.58, Mo 2.58, Te 2.59, Te 2.59", "Mo 2.38, Mo 2.39, Te 2.55, Te 2.57, Te 2.60", "Mo 2.23, Mo 2.44, Mo 2.44, Te 2.47, Te 2.47, Te 2.51"], "heights_over_the_clean_slab's_highest_atom_but_H_ang": [-0.57, -0.38, -0.57, -2.52], "slab_bonds_parted": {"Mo–Te": 3}, "largest_move_of_a_slab_atom_but_H_ang": 1.59, "bader_charge_e": -0.26, "atoms'_Hirshfeld_moments_muB": [1.0, 1.6, 1.0, 0.0], "moment_of_the_cell_muB": 4.0, "highest_filled_and_lowest_empty_level_on_the_mesh_from_the_vacuum_eV": [-4.8, -4.25], "distance_to_its_periodic_image_ang": 11.2, "atoms_from_its_middle_ang": ["Co -0.46 -1.72 0.44", "Co 0.72 0.41 0.63", "Co -1.72 0.46 0.44", "Co 1.46 0.84 -1.51"], "nearest_slab_atoms_ang": ["Mo 3.29 1.90 -0.80", "Mo 1.52 -1.52 -0.88", "Mo -0.56 2.08 -0.88", "Mo -2.48 -1.43 -0.80", "Te 3.21 -0.31 -2.81", "Te 1.34 2.94 -2.81", "Te -0.59 -0.34 2.59", "Te -0.56 -0.32 -2.45", "Te -2.27 -3.42 1.10", "Te -4.09 -0.26 1.10", "Te 1.38 2.89 0.99", "Te 3.19 -0.25 0.99", "Te 1.40 -3.40 1.12", "Te -2.24 2.92 1.12", "Mo -0.42 -4.33 -0.73", "Mo -3.96 1.80 -0.73"]}}, "states_in_HSE06+D3(BJ)": {"flat": {"moment_of_the_cell_muB": 8.0, "highest_filled_and_lowest_empty_level_on_the_mesh_from_the_vacuum_eV": [-4.13, -3.5]}, "heaped": {"moment_of_the_cell_muB": 6.0, "highest_filled_and_lowest_empty_level_on_the_mesh_from_the_vacuum_eV": [-4.46, -3.39]}, "clean slab": {"band_edges_from_the_vacuum_on_a_3x3_mesh_through_Gamma_eV": [-5.21, -3.7]}}, "lone_adatom": {"binding_against_the_free_atom_eV": {"r²SCAN+rVV10": 3.43, "PBEsol": 4.53, "rev-vdW-DF2": 3.88, "HSE06+D3(BJ)": 2.5}, "in_r²SCAN+rVV10": {"each_atom's_nearest_in_the_slab_ang": ["Mo 2.34, Mo 2.38, Mo 2.38, Te 2.54, Te 2.54, Te 2.54"], "heights_over_the_clean_slab's_highest_atom_but_H_ang": [-1.4], "largest_move_of_a_slab_atom_but_H_ang": 0.31, "bader_charge_e": -0.07, "atoms'_Hirshfeld_moments_muB": [0.9], "moment_of_the_cell_muB": 1.0, "highest_filled_and_lowest_empty_level_on_the_mesh_from_the_vacuum_eV": [-4.79, -4.14]}}, "free_atom's_unpaired_electrons": {"r²SCAN+rVV10": 3.0, "PBEsol": 3.0, "rev-vdW-DF2": 3.0, "HSE06+D3(BJ)": 3.0, "r²SCAN+rVV10 in VASP": 3.0}, "bulk_metal_cohesive_energy_eV": {"r²SCAN+rVV10": 4.89, "PBEsol": 5.82, "rev-vdW-DF2": 5.17}, "fcc_Co_over_the_hcp_that_is_the_reference_eV": {"r²SCAN+rVV10": -0.04, "PBEsol": 0.02, "rev-vdW-DF2": 0.02}, "clean_slab_in_r²SCAN+rVV10": {"band_edges_from_the_vacuum_on_a_3x3_mesh_through_Gamma_eV": [-5.07, -3.9]}, "other_runs": "Those of the lone adatom, the clean slab and the other references are in this pair's record of two atoms, and each smaller cluster's in its own.", "notes_on_the_results": {"doubts": ["The lone adatom lies 1.4 Å below the slab's highest atom but H, and so in the surface or a hollow of it.", "An atom of the heaped cluster lies 0.9 Å below the slab's highest atom but H, and so in the surface or a hollow of it.", "In r²SCAN+rVV10 the lone adatom has sunk into the surface, while 3 of the 4 atoms of the cluster that the energies use lie over 1.5 Å higher. So its bindings against lone adatoms include the cost of bringing those up, and don't say how atoms bind when they meet on top of the surface.", "With 3 Co, a heaped structure that was about 1.1 eV lower on the rough settings didn't keep that form as it was relaxed further. So the heaped one that is left lies high, and the energies that would rest on it are left out.", "With 4 Co, a flat structure that was about 2.6 eV lower on the rough settings didn't keep that form as it was relaxed further. So the flat one that is left lies high, and the energies that would rest on it are left out.", "With 2, 3 and 4 Co a reacted structure lies lower in r²SCAN+rVV10, so the intact ones that the energies use are only metastable.", "The program questioned the state or energy of the flat cluster of 3 in r²SCAN+rVV10 (unconfirmed_state)."]}, "run_times": ["relaxations with a learned potential, and not DFT, 5 runs (52 atoms): 1 to 15 s each on one shared H100.", "search for a cluster's structures on the learned potential PET-MAD-S v1.6.0 (52 atoms): 266 s on 8 vCPUs (AMD EPYC).", "search for a cluster's structures on the learned potential PET-OMat-S v1.0.0 (52 atoms): 335 s on 8 vCPUs (AMD EPYC).", "r²SCAN+rVV10 points of a first look at a cluster, in our DFT code, 8 runs (52 atoms): 193 to 629 s each on 8 vCPUs (AMD EPYC, AMD EPYC 9755, Intel Xeon).", "r²SCAN+rVV10 points of a first look at a cluster (first steps chosen on PET-MAD-S v1.6.0, corrected to them), in our DFT code, 7 runs (52 atoms): 165 to 393 s each on 8 vCPUs (AMD EPYC, AMD EPYC 9755, Intel Xeon).", "r²SCAN+rVV10 points of a first look at a cluster (first steps chosen on PET-OMat-S v1.0.0, corrected to them), in our DFT code, 6 runs (52 atoms): 212 to 1,105 s each on 8 vCPUs (AMD EPYC, AMD EPYC 9755, Intel Xeon).", "r²SCAN+rVV10 points that relax a cluster (first steps chosen on PET-MAD-S v1.6.0, corrected to them), in our DFT code, 3 runs (52 atoms): 429 to 2,255 s each on 8 vCPUs (AMD EPYC, AMD EPYC 9755).", "r²SCAN+rVV10 points that relax a cluster (first steps chosen on PET-OMat-S v1.0.0, corrected to them), in our DFT code (52 atoms): 133 s on 8 vCPUs (AMD EPYC 9755).", "r²SCAN+rVV10 points that relax a cluster, in our DFT code (52 atoms): 335 s on 8 vCPUs (AMD EPYC 9755).", "r²SCAN+rVV10 points that relax a cluster, with the search for lower states, in our DFT code (52 atoms): 1,414 s on 16 vCPUs (AMD EPYC).", "r²SCAN+rVV10 points that relax a cluster, with the search for lower states (first steps chosen on PET-MAD-S v1.6.0, corrected to them), in our DFT code, 2 runs (52 atoms): 5,603 to 9,141 s each on 16 vCPUs (Intel Xeon).", "r²SCAN+rVV10 points that relax a cluster, with the search for lower states (first steps chosen on PET-OMat-S v1.0.0, corrected to them), in our DFT code (52 atoms): 2,187 s on 16 vCPUs (Intel Xeon).", "search for a cluster's structures at the lone adatom's depth, on the learned potential PET-MAD-S v1.6.0, 2 runs (52 atoms): 63 to 69 s each on 16 vCPUs (Intel Xeon).", "search for a cluster's structures at the lone adatom's depth, on the learned potential PET-OMat-S v1.0.0, 2 runs (52 atoms): 60 to 79 s each on 16 vCPUs (AMD EPYC).", "r²SCAN+rVV10 points of a first look at a cluster (first steps chosen on PET-MAD-S v1.6.0, corrected to them), in our DFT code, 2 runs (52 atoms): 23 to 24 s each on one H100.", "r²SCAN+rVV10 points of a first look at a cluster (first steps chosen on PET-OMat-S v1.0.0, corrected to them), in our DFT code, 3 runs (52 atoms): 17 to 28 s each on one H100.", "r²SCAN+rVV10 points that relax a cluster (first steps chosen on PET-MAD-S v1.6.0, corrected to them), in our DFT code, 2 runs (52 atoms): 43 to 46 s each on one H100.", "r²SCAN+rVV10 points that relax a cluster (first steps chosen on PET-OMat-S v1.0.0, corrected to them), in our DFT code (52 atoms): 25 s on one H100.", "PBEsol points that relax a cluster, with the search for lower states, in our DFT code (52 atoms): 502 s on 16 vCPUs (AMD EPYC).", "rev-vdW-DF2 points that relax a cluster, with the search for lower states, in our DFT code (52 atoms): 1,112 s on 16 vCPUs (AMD EPYC).", "HSE06+D3(BJ) single point of a cluster on its slab, with the search for lower states, in our DFT code, 2 runs (52 atoms): 229 to 243 s each on one H100.", "r²SCAN+rVV10 single points of a cluster lifted off its slab, with the search for lower states, in our DFT code, 2 runs (4 atoms): 375 to 475 s each on 8 vCPUs (AMD EPYC).", "PBEsol points that relax a cluster, with the search for lower states (first steps chosen on PET-MAD-S v1.6.0, corrected to them), in our DFT code (52 atoms): 1,130 s on 16 vCPUs (Intel Xeon).", "rev-vdW-DF2 points that relax a cluster, with the search for lower states (first steps chosen on PET-MAD-S v1.6.0, corrected to them), in our DFT code (52 atoms): 878 s on 16 vCPUs (Intel Xeon)."]}